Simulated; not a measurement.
{"film": "amorphous Ga–Zn oxide (Ga:Zn = 1:2)", "defect": "an oxygen vacancy", "series": "Oxygen vacancies in amorphous Ga–Zn oxide (Ga:Zn = 1:2), from site to site", "method": "Plane-wave PAW DFT in our DFT code, at the one k-point (¼, ¼, ¼) and at the film's own fixed lattice. r²SCAN found the structures, with the middle of a smooth cutoff at 330 eV in the searches and then at 540 eV. HSE06, DD-PBE0 and HISS are single points at those structures, at 510 eV. DD-PBE0 has 1/ε∞ = 0.302 of exact exchange, by the film's calculated ε∞, and HISS is a double range-separated hybrid. An even number of electrons was relaxed without spin, and then tested for a lower magnetic state in r²SCAN, but in the hybrids only at saddles with a narrow gap. \"HSE06, relaxed\" is no single point, but has each structure converged again in HSE06. At each charge DFT relaxed starting structures about the site, and for a full shell that stayed there a learned potential proposed more. The lowest form at the site was taken, which needn't be the lowest in the cell. Where hops were searched, it then settled, step by step, into any lower minimum that it reaches with its electrons kept, either over less than 0.2 eV or, if that minimum is no hop away, by a way no higher than its lowest hop. Values are for the settled form unless they say otherwise. A vacancy lies at that O site of the perfect film which is left over when all O are matched to those by the least movement, so it can move while trapped electrons stay on some of the same metals. An ionised one often settles at another site, and its main level then includes that move. Annealing, which wasn't done, would let an ionised one find lower sites and the glass close up further about it, and so raise its levels. A hop moves an O or H by over 1.5 Å to another site, or changes what an H is bonded to. It keeps any trapped electrons at every minimum and saddle on its way, and in r²SCAN has a barrier back of at least 0.15 eV. Its barrier is r²SCAN's highest saddle over the start, with no zero-point energy or correction for images. Where it has several, those within 0.1 eV of that one were tested too, and some lower ones, as where its prefactor is large. Its rate adds the waiting time over any of them that lengthens the wait by a quarter or more in some method. An untested one may still be the slowest. A rate is along that one way, and counts no time in any minimum but the start. A hop's end may fall further. A single hop may be undone, so these aren't the activation energies of diffusion. Climbing-image nudged elastic bands (NEBs) ran towards the likeliest neighbouring minima. A saddle was sought at each hump, and any that converged was relaxed down both sides, until saddles, or NEBs with no hump, joined the two ends, or a few rounds had run. The lowest hops found are given, with each sort of end in turn. Rates are from harmonic transition-state theory with quantum modes and no thermal expansion, times Skodje and Truhlar's tunnelling factor for a parabolic barrier. A prefactor is one saddle's rate divided by exp(−barrier/kT), so it includes the zero-point energy, which the barrier leaves out. Every method's rate has r²SCAN's prefactor, in which any other mode within 15 cm⁻¹ of zero counts as 15. The modes are the whole cell's, at the lower cutoff. Structures and charges are r²SCAN's. In, Ga and Zn count as bonded to O within 2.65, 2.35 and 2.5 Å, and to H within 2.45, 2.2 and 2.25. A bond to O is broken or made if it passes that by 0.15 Å on both sides. Coordinates are in Å from the O, the vacant site, the H or the middle of two H.", "film's_making": "The film is modelled by 7 cubic, periodic and stoichiometric cells of 156 atoms, with no surface and no hydrogen of their own. A learned potential cooled each from a melt, at 30 K/ps from 1,900 to 700 K, at no pressure. Most compositions were cooled more slowly, but those like this one then tend to crystallise. 1 more of this film's cells was dropped for beginning to crystallise. r²SCAN relaxed the cells to zero pressure, though a cube keeps a shear stress of about 1 GPa, and aged them: it put a vacancy (neutral, and +2) or a proton at each O, or a hydride beside each metal atom, relaxed, undid that and relaxed again, and kept any form that was over 0.04 eV lower with no O–O or metal–metal bond. A wider search can still find lower ones. A sputtered or ALD film isn't made so, and its structure may differ.", "known_errors": "At 34 sites r²SCAN's search was repeated with twice the effort and another seed. Of their 50 lowest barriers, 37 stayed within 0.05 eV. The rest moved by a median of 24%, and three several-fold, mostly as the defect began in another form. At the full cutoff and with opposite finite differences, 12 hops' r²SCAN prefactors moved by 0.08 of a decade (root mean square; 20%), but the harmonic approximation itself wasn't tested. Converged again in cells eight times as large, in r²SCAN at the lower cutoff, 61 barriers moved by 0.10 eV (root mean square; 12% of their mean), and most where the defect rearranges the film widely. Nine more had saddles whose filled level lay over r²SCAN's conduction edge or within 0.3 eV of it, and at least four of those ionised. Even with their electrons kept at the defect, the nine fell by 25% on average (17% in HSE06 at those structures), and two by over 75%. At the same structures, 31 r²SCAN barriers differed in VASP by 0.05 eV (root mean square; 6%). Against the RPA at the same structures, 36 barriers of defects with H were on average 12% lower in r²SCAN, and 7 to 8% in HSE06 and DD-PBE0, while HISS's scattered by 12%. For 24 of bare vacancies, the root mean square difference was 5% in HSE06 and DD-PBE0, 10% in r²SCAN and 14% in HISS. ", "lab_check": "We found no measured barrier or rate that is known to be this defect's, so these values are unchecked. Models of films' anneals and transistors' drift that were built on like calculations have missed their tests against measurements.", "cell": {"atoms": "Ga24 Zn48 O84", "side_Å": 12.62, "film's_density_g/cm³": 5.14}, "site": "cell 7, site 122 (Ga2Zn2), an O that was chosen at random, apart from its cell's others, but its defect then led to a lower form of the cell, in which it needn't be a typical one", "charges": [{"charge": "+2", "start": {"vacant_O_site_in_the_perfect_film,_which_isn't_the_chosen_one": {"its_metals_(and_how_many_O_each_has)": "Zn at 1.85 Å (4 O), Zn at 1.92 Å (4 O), Zn at 1.92 Å (4 O)", "Bader_charge_e": -1.26, "electron's_potential_energy_over_the_mean_at_O_eV": 1.07}}, "search": "25 relaxations at neighbouring places, 90 NEBs and 81 saddles", "hops": [{"hop": "the vacancy moves", "saddles_on_the_way": 5, "at_the_highest": "a rearrangement on the way", "film's_change": {"furthest_move": "O by 2.95 Å", "move_over_0.5_Å": "4 O, 3 Zn and 1 Ga", "bonds_broken": "1 Ga–O and 5 Zn–O", "bonds_made": "3 Zn–O"}, "saddle": {"its_unstable_mode_moves_most": "Zn", "moving_O's_metals": "Ga at 1.79 Å (4 O), Zn at 1.91 Å (4 O), Zn at 1.93 Å (4 O)", "atoms_within_3.5_Å_of_the_moving_O_xyz": "O 0.00 0.00 0.00; Ga 0.94 -0.05 -1.52; Zn 0.17 1.52 1.13; Zn -0.43 -1.53 1.10; Zn -2.19 -0.77 -1.13; O -2.39 -1.42 0.64; O 0.71 -2.83 0.29; O -0.27 -0.17 -2.93; O 1.77 1.61 -1.74; O -0.41 3.03 0.13; O -0.19 0.83 2.98; O 2.33 -1.25 -1.86; O -2.58 0.96 -1.81; O 1.94 2.16 1.88", "imaginary_wavenumber_cm⁻¹": 66}, "end": {"metals_about_the_emptied_site": "GaZn3"}, "end_over_the_start_eV": {"r²SCAN": 0.01, "HSE06": -0.05, "DD-PBE0": -0.09, "HISS": -0.21, "HSE06, relaxed": -0.05}, "barrier_eV": {"r²SCAN": 0.39, "HSE06": 0.35, "DD-PBE0": 0.33, "HISS": 0.26, "HSE06, relaxed": 0.35}, "barrier's_range_across_methods": {"eV": 0.13, "percent_of_their_mean": 37}, "zero-point_change_eV": 0.05, "other_saddles_that_slow_it": [{"over_r²SCAN's_highest_eV": {"r²SCAN": -0.04, "HSE06": -0.06, "DD-PBE0": -0.06, "HISS": -0.04}, "imaginary_wavenumber_cm⁻¹": 71, "zero-point_change_eV": 0.04, "prefactor_THz": {"100 °C": 0.88, "250 °C": 1.1, "400 °C": 1.2}}, {"over_r²SCAN's_highest_eV": {"r²SCAN": -0.05, "HSE06": -0.04, "DD-PBE0": -0.06, "HISS": -0.03}, "imaginary_wavenumber_cm⁻¹": 43, "zero-point_change_eV": 0.04, "prefactor_THz": {"100 °C": 0.33, "250 °C": 0.4, "400 °C": 0.44}}], "rates": {"100 °C": {"prefactor_THz": 0.55, "log10_of_the_rate_per_second": {"r²SCAN": 6.3, "HSE06": 6.8, "DD-PBE0": 7.1, "HISS": 7.9, "HSE06, relaxed": 6.8}, "range_in_decades": 1.6}, "250 °C": {"prefactor_THz": 0.73, "log10_of_the_rate_per_second": {"r²SCAN": 7.8, "HSE06": 8.2, "DD-PBE0": 8.4, "HISS": 9.0, "HSE06, relaxed": 8.2}, "range_in_decades": 1.2}, "400 °C": {"prefactor_THz": 0.83, "log10_of_the_rate_per_second": {"r²SCAN": 8.7, "HSE06": 9.0, "DD-PBE0": 9.1, "HISS": 9.6, "HSE06, relaxed": 9.0}, "range_in_decades": 0.9}}, "notes": ["Its rates count the other saddles given too, while the barrier and the prefactor beside them are those of r²SCAN's highest alone. A height over it is from single points at both saddles, as the search left them, with spin tested only at a narrow gap. Relaxed HSE06 takes HSE06's."]}, {"hop": "the vacancy moves", "saddles_on_the_way": 6, "film's_change": {"furthest_move": "O by 2.89 Å", "move_over_0.5_Å": "12 O, 8 Zn and 3 Ga", "bonds_broken": "2 Ga–O and 9 Zn–O", "bonds_made": "2 Ga–O and 9 Zn–O"}, "saddle": {"its_unstable_mode_moves_most": "O", "moving_O's_metals": "Zn at 1.94 Å (4 O), Zn at 1.94 Å (4 O), Ga at 2.07 Å (5 O), Zn at 2.16 Å (4 O)", "atoms_within_3.5_Å_of_the_moving_O_xyz": "O 0.00 0.00 0.00; Zn 0.36 -1.87 -0.35; Zn 1.08 1.31 -0.94; Ga -1.91 -0.16 0.77; Zn 0.51 -0.51 2.04; O -1.35 -2.05 0.87; O -1.21 0.50 2.36; O 1.91 -1.79 0.81; O -2.40 1.63 0.01; O 0.07 2.88 -0.45; Zn 3.14 -0.36 0.56; O 2.99 1.47 -0.15; Ga -1.36 3.03 0.74", "imaginary_wavenumber_cm⁻¹": 41}, "end": {"metals_about_the_emptied_site": "GaZn2"}, "end_over_the_start_eV": {"r²SCAN": 0.59, "HSE06": 0.6, "DD-PBE0": 0.59, "HISS": 0.61, "HSE06, relaxed": 0.6}, "barrier_eV": {"r²SCAN": 0.84, "HSE06": 0.83, "DD-PBE0": 0.82, "HISS": 0.82}, "barrier's_range_across_methods": {"eV": 0.02, "percent_of_their_mean": 2}, "zero-point_change_eV": 0.02, "rates": {"100 °C": {"prefactor_THz": 0.75, "log10_of_the_rate_per_second": {"r²SCAN": 0.6, "HSE06": 0.7, "DD-PBE0": 0.8, "HISS": 0.8}, "range_in_decades": 0.3}, "250 °C": {"prefactor_THz": 0.86, "log10_of_the_rate_per_second": {"r²SCAN": 3.9, "HSE06": 4.0, "DD-PBE0": 4.1, "HISS": 4.1}, "range_in_decades": 0.2}, "400 °C": {"prefactor_THz": 0.91, "log10_of_the_rate_per_second": {"r²SCAN": 5.7, "HSE06": 5.8, "DD-PBE0": 5.8, "HISS": 5.8}, "range_in_decades": 0.1}}, "notes": ["At the saddle, a run in relaxed HSE06 failed."]}, {"hop": "the vacancy moves", "saddles_on_the_way": 1, "at_the_highest": "a rearrangement on the way", "film's_change": {"furthest_move": "O by 1.84 Å", "move_over_0.5_Å": "15 O, 7 Zn and 4 Ga", "bonds_broken": "3 Ga–O and 7 Zn–O", "bonds_made": "4 Ga–O and 8 Zn–O"}, "saddle": {"its_unstable_mode_moves_most": "Ga", "moving_O's_metals": "Ga at 1.88 Å (4 O), Zn at 1.91 Å (4 O), Zn at 2.07 Å (4 O)", "atoms_within_3.5_Å_of_the_moving_O_xyz": "O 0.00 0.00 0.00; Ga 1.32 0.71 1.14; Zn -0.29 1.49 -1.17; Zn -1.86 -0.20 0.89; Ga 0.40 -2.04 -1.80; O 1.26 -0.91 2.32; O -1.39 -1.98 1.42; Ga 0.37 -2.43 1.48; O 2.73 0.94 -0.04; O 0.83 -2.87 -0.30; O -1.98 1.06 -2.04; O 0.25 3.03 -0.03; O -2.00 1.51 1.97; O -1.30 -2.02 -2.31; Ga -2.57 -0.70 -1.99; O 1.01 1.82 2.60; O -3.40 -0.43 -0.36", "imaginary_wavenumber_cm⁻¹": 73}, "end": {"metals_about_the_emptied_site": "GaZn2"}, "end_over_the_start_eV": {"r²SCAN": 1.06, "HSE06": 1.11, "DD-PBE0": 1.09, "HISS": 1.06, "HSE06, relaxed": 1.12}, "barrier_eV": {"r²SCAN": 1.5, "HSE06": 1.54, "DD-PBE0": 1.51, "HISS": 1.49, "HSE06, relaxed": 1.54}, "barrier's_range_across_methods": {"eV": 0.06, "percent_of_their_mean": 4}, "zero-point_change_eV": 0.04, "rates": {"100 °C": {"prefactor_THz": 0.44, "log10_of_the_rate_per_second": {"r²SCAN": -8.6, "HSE06": -9.2, "DD-PBE0": -8.8, "HISS": -8.4, "HSE06, relaxed": -9.2}, "range_in_decades": 0.8}, "250 °C": {"prefactor_THz": 0.54, "log10_of_the_rate_per_second": {"r²SCAN": -2.7, "HSE06": -3.1, "DD-PBE0": -2.8, "HISS": -2.6, "HSE06, relaxed": -3.1}, "range_in_decades": 0.6}, "400 °C": {"prefactor_THz": 0.59, "log10_of_the_rate_per_second": {"r²SCAN": 0.6, "HSE06": 0.2, "DD-PBE0": 0.5, "HISS": 0.6, "HSE06, relaxed": 0.2}, "range_in_decades": 0.4}}}]}, {"charge": "0", "start": {"vacant_O_site_in_the_perfect_film": {"its_metals_(and_how_many_O_each_has)": "Ga at 1.88 Å (4 O), Ga at 1.92 Å (5 O), Zn at 2.08 Å (4 O), Zn at 2.13 Å (4 O)", "Bader_charge_e": -1.31, "electron's_potential_energy_over_the_mean_at_O_eV": -0.38}, "trapped_electrons": {"of_the_highest_filled_level": "Ga with 3 O has 16% (and gains 0.67 e), Zn with 3 O has 13% (and gains 0.34 e), Ga with 4 O has 7% (and gains 0.27 e)", "closest_of_those_metals": "Ga–Zn at 2.53 Å, against 3.41 in the perfect film"}}, "search": "12 relaxations at neighbouring places, 15 NEBs and 20 saddles", "ionising": "It can give electrons to the conduction band. In r²SCAN the lowest such way found has its top 0.65 eV over the start. That is only an upper bound, and has no rate, since the band lies well over its true edge at this k-point.", "hops": [{"hop": "the vacancy moves", "saddles_on_the_way": 1, "film's_change": {"furthest_move": "O by 1.81 Å", "move_over_0.5_Å": "3 O, 1 Ga and 1 Zn", "bonds_broken": "4 Zn–O", "bonds_made": "1 Ga–O and 1 Zn–O"}, "saddle": {"its_unstable_mode_moves_most": "O", "moving_O's_metals": "Ga at 1.88 Å (3 O), Zn at 1.95 Å (4 O), Zn at 2.17 Å (5 O)", "atoms_within_3.5_Å_of_the_moving_O_xyz": "O 0.00 0.00 0.00; Ga -0.97 -1.50 -0.61; Zn -1.19 1.54 -0.15; Zn 1.94 0.73 0.65; Zn 1.18 -2.14 1.19; O -1.50 1.33 1.85; O 0.20 -1.65 -2.17; Ga -1.15 -0.45 2.59; Zn 1.26 -0.10 -2.58; O 1.13 2.39 1.32; O 2.16 -0.75 2.02; O 2.69 0.57 -1.35; O -2.76 -1.00 -0.89; O -0.14 -2.07 2.69", "imaginary_wavenumber_cm⁻¹": 95}, "end": {"trapped_electrons": {"of_the_highest_filled_level": "Ga with 3 O has 21% (and gains 0.71 e), Zn with 3 O has 19% (and gains 0.43 e)", "closest_of_those_metals": "Ga–Zn at 2.48 Å, against 3.36 in the perfect film"}, "metals_about_the_emptied_site": "GaZn2"}, "end_over_the_start_eV": {"r²SCAN": 0.13, "HSE06": 0.11, "DD-PBE0": 0.13, "HISS": 0.14, "HSE06, relaxed": 0.11}, "barrier_eV": {"r²SCAN": 0.61, "HSE06": 0.61, "DD-PBE0": 0.65, "HISS": 0.7, "HSE06, relaxed": 0.61}, "barrier's_range_across_methods": {"eV": 0.09, "percent_of_their_mean": 14}, "zero-point_change_eV": -0.03, "rates": {"100 °C": {"prefactor_THz": 170.0, "log10_of_the_rate_per_second": {"r²SCAN": 6.0, "HSE06": 6.0, "DD-PBE0": 5.5, "HISS": 4.8, "HSE06, relaxed": 6.0}, "range_in_decades": 1.2}, "250 °C": {"prefactor_THz": 170.0, "log10_of_the_rate_per_second": {"r²SCAN": 8.4, "HSE06": 8.3, "DD-PBE0": 8.0, "HISS": 7.5, "HSE06, relaxed": 8.3}, "range_in_decades": 0.9}, "400 °C": {"prefactor_THz": 160.0, "log10_of_the_rate_per_second": {"r²SCAN": 9.7, "HSE06": 9.6, "DD-PBE0": 9.4, "HISS": 9.0, "HSE06, relaxed": 9.6}, "range_in_decades": 0.7}}}]}], "note_on_the_runs": "A run of rough relaxations has up to four, with the time of all and the steps of the longest.", "run_times": ["rough r²SCAN relaxations of a search, in our DFT code, 12 runs (155 atoms): 296 to 973 s each on 4 vCPUs (AMD EPYC, Intel Xeon).", "rough r²SCAN bands, with their saddles and descents, in our DFT code, 33 runs (155 atoms): 306 to 5,729 s each on 4 vCPUs (AMD EPYC, Intel Xeon).", "rough r²SCAN bands, with their saddles and descents, in our DFT code, 72 runs (155 atoms): 109 to 2,178 s each on 8 vCPUs (AMD EPYC, AMD EPYC 9755, Intel Xeon).", "r²SCAN saddle search and single point, in our DFT code, 3 runs (155 atoms): 244 to 509 s each on 8 vCPUs (AMD EPYC, Intel Xeon).", "single points in HSE06, DD-PBE0, HISS, with the search for lower states, in our DFT code, 8 runs (155 atoms): 37 to 55 s each on one H100.", "HSE06 saddle search and single point, in our DFT code, 3 runs (155 atoms): 22 to 32 s each on one H100.", "r²SCAN relaxation and single point, in our DFT code, 3 runs (155 atoms): 434 to 602 s each on 8 vCPUs (Intel Xeon).", "HSE06 relaxation and single point, in our DFT code, 4 runs (155 atoms): 19 to 31 s each on one H100.", "the whole cell's rough r²SCAN force constants, by finite differences, in our DFT code, 9 runs (155 atoms): 141 to 198 s each on one H100.", "r²SCAN saddle search and single point, in our DFT code, 2 runs (155 atoms): 17 to 23 s each on one H100.", "r²SCAN relaxation and single point, in our DFT code (155 atoms): 12 s on one H100.", "single points in r²SCAN, HSE06, DD-PBE0, HISS, with the search for lower states, in our DFT code, 4 runs (155 atoms): 37 to 48 s each on one H100."]}